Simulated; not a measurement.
{"formula": "Sr5W2N7", "space_group": "P-1", "property": "effective masses", "method": {"name": "r²SCAN without spin–orbit coupling or phonons, as the bare bands' conductivity masses, averaged over each edge's carriers at 300 K", "program": "The DFT code and BoltzTraP2 26.3.1", "known_error": "We have no test on bands as narrow as its holes', whose masses depend strongly on the functional, and whose real carriers often hop as small polarons, while in our tests the electrons' masses of 12 semiconductors were 8% off HSE06's."}, "notes": ["A carrier's mass is the harmonic mean over directions.", "The distance to the next band is the least at one k-point, among the states within 0.1 eV of the edge.", "A density-of-states mass gives the effective density of states at 300 K, and can lie under the conductivity mass where a band isn't parabolic.", "Coordinates of k are in the reciprocal axes of the conventional cell.", "The remaining notes are on the crystal's structure and ground state.", "The gap in r²SCAN is typically 20 to 30% too narrow, by our tests."], "structure": {"cell": {"a": 6.466, "b": 9.338, "c": 9.346, "alpha": 64.42, "beta": 83.8, "gamma": 89.22}, "sites": [["Sr", "2i", 0.0968, 0.2074, 0.4243], ["Sr", "2i", 0.2041, 0.4153, 0.6487], ["Sr", "2i", 0.239, 0.0125, 0.0539], ["Sr", "2i", 0.345, 0.5926, 0.178], ["Sr", "2i", 0.401, 0.8471, 0.74], ["W", "2i", 0.0794, 0.3533, 0.026], ["W", "2i", 0.3787, 0.7848, 0.416], ["N", "2i", 0.0239, 0.5483, 0.8274], ["N", "2i", 0.088, 0.8115, 0.9601], ["N", "2i", 0.1488, 0.6731, 0.401], ["N", "2i", 0.2688, 0.9478, 0.4618], ["N", "2i", 0.3503, 0.2944, 0.043], ["N", "2i", 0.4542, 0.1337, 0.7806], ["N", "2i", 0.466, 0.3476, 0.4197]], "relaxed_in": "r²SCAN", "starting_structure": "a guess, made by putting other elements into another crystal's structure, and relaxing or resizing it with learned potentials"}, "values": {"electron_mass_mₑ": 1.7, "electron_masses_by_direction_mₑ": {"at 14° from the normal to the bc plane": 1.3, "at 19° from b": 1.8, "at 18° from [01−1]": 2.5}, "electron_density_of_states_mass_mₑ": 2.1, "effective_density_of_conduction_states_at_300_K_per_cm3": 7.5e+19, "conduction_bottom_at": "zone-boundary point k = (0.5, −0.5, 0)", "distance_to_the_next_conduction_band_eV": 0.06, "hole_mass_mₑ": 13, "hole_masses_by_direction_mₑ": {"at 13° from a": 7.3, "at 15° from b": 16, "at 12° from the normal to the ab plane": 36}, "hole_density_of_states_mass_mₑ": 8.7, "effective_density_of_valence_states_at_300_K_per_cm3": 6.4e+20, "valence_top_at": "zone-boundary point k = (0.5, 0, 0.5)", "distance_to_the_next_valence_band_eV": 1.25}, "ground_state": {"method": "r²SCAN", "program": "dft", "energy_above_hull_meV_per_atom": 0, "magnetic_order": "none"}, "run_times": {"this_property": ["r²SCAN single point with band energies, 5 runs (28 atoms, 24 k-points): from 23 s (bands at 61 k-points) to 73 s (bands at 288 k-points) on 16 vCPUs (AMD EPYC), summing to 4.1 min.", "BoltzTraP2, band interpolation and Boltzmann transport (28 atoms, 4 bands, 582 irreducible k-points): 6 s on 4 vCPUs (Intel Xeon).", "Together these used 66 vCPU-minutes."]}}